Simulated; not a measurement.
{"reaction": "In(CH3)Cl2 + HCl → InCl3 + CH4", "what": "Protolysis in the gas: the Cl of HCl takes the place of CH3 on In, and that leaves with its H.", "about": "One reaction of two uncharged molecules in the gas. The first is a precursor for atomic layer or chemical vapour deposition, a fragment of one or the product of its earlier exchanges, and the other a co-reactant, etchant, by-product or radical that it may meet. Such reactions run where doses overlap, and are only analogues of those on a surface. The reaction was listed by rule, so the same pair may react faster in another way, and its molecules may never have been made. Each is taken as a monomer, though some, such as BH3 and many of Al's, dimerise. Formulas show which atoms are joined, and no multiple bonds.", "method": {"program": "PySCF 2.15.1, in Gaussian basis sets with density fitting. Elements beyond Kr have scalar-relativistic core potentials, and lighter ones no relativity.", "search": "The learned potential OrbMol-v2 searched each molecule's shapes, conformers and spins. It sought the path from random guesses with the bonds half made, and by drawing the free molecules together, and followed each saddle down on both sides. Isomers of one complex are taken to interconvert freely.", "structures": "The lowest few forms of each molecule and the lowest path's saddles were relaxed in ωB97X-D3(BJ), in def2-TZVP with def2-SVP on C and H. So were that path's intermediates, and the reactants' complex and the deepest one where the potential binds them by over 34 kJ/mol, in one whole spin. That functional also gave the harmonic vibrations (by finite differences), the dipoles, the Mayer bond orders and the Hirshfeld charges, whose free atoms are spherical, spin-restricted Hartree–Fock ones.", "energies": "Single points on those structures in def2-TZVPD, with no counterpoise correction. ωB97M-V is the main method, and each molecule has the spin that is lowest in it. Open shells are unrestricted, and so is a singlet saddle, pair's complex or molecule with a partly filled d shell, where ωB97X-D3(BJ) finds that lower. Those states were tested for stability only in that functional, from which the others start. The d⁰ molecules of Cr, Ru and Os were tested too, unless a doubt says otherwise, but are taken as open shells only where all four functionals prefer that by 8 kJ/mol or more, since exact exchange favours it. Other singlet molecules are restricted and untested. r²SCAN has no exact exchange, and usually puts barriers too low. Spin–orbit coupling is left out, but for the levels of free O, OH and halogen atoms, which are from separate first-order PBE0 runs in our DFT code.", "CCSD(T)": "On restricted Hartree–Fock orbitals with a frozen core, in def2-TZVPP, plus MP2's change on going to def2-QZVPP. It isn't extrapolated to a complete basis. Transition metals' outer s and p shells, and the d shells of Ga to Br and In to I, are correlated in these valence bases with no counterpoise correction, which overbinds their saddles and complexes (by up to 26 kJ/mol, or 39%, in a few tests in MP2).", "thermal_terms": "Ideal gases at 1 bar, of rigid rotors with unscaled harmonic vibrations, each in one conformer. The entropy of modes under about 100 cm⁻¹ is damped by Grimme's formula. All the methods share these terms.", "rates": "Transition-state theory from the free reactants over each saddle, with Eckart's tunnelling. That is in series with their meeting, as hard spheres 5 Å across, and with the products' parting, by detailed balance with such a meeting (or for a single product, with its falling apart at kT/h). They're forward rates, in the limit of high pressure, with any complex in a steady state. An error of 10 kJ/mol changes one eightfold at 300 °C. The shared entropies' error can be tenfold too, and isn't in the spread."}, "known_errors": ["Against measurements on small molecules, ωB97M-V missed three of our five marks. Its reaction enthalpies are off by 7 kJ/mol on average (8%) in 27 cases with no transition metal, which passed, and by 20 (24%) in 14 with one, which missed. Its 16 rates of abstraction are off threefold on average, which passed. Its 12 other rates are off twentyfold, and their changes between like cases by 106%, which missed. The worst are its only two of transition metals: Ti(NMe2)4 with NH3 is ten million times too slow, for no known reason, and Fe(CO)4 with H2, which changes spin, 20,000 times too fast. Its 20 activation energies are off by 7 kJ/mol (42%), which missed. In that order CCSD(T), which lacks that Ti case, is off by 6%, 16%, elevenfold, eightfold and 21%. Four more cases have no calculated rate. Nearly all the rates are of silanes and germanes, and none is of Mo, W, Ru, Rh or Ir, nor of an exchange between centres, a silylation, an addition to an oxo or a transfer of O.", "In 47 random cases with a rate, most of them small, a separate search from other random starts gave one over ten times higher in 1 (2%), by 300,000 times, and over ten times lower in 2.", "DFT refines only the potential's lowest saddle for a stage, unless that fails. "], "molecules": {"In(CH3)Cl2": {"spin": "singlet", "reacting_bonds": ["In–C 2.11 Å, order 1.08"], "charges_e": ["In +0.64"], "dipole_D": 3.75, "symmetry_number": 2}, "HCl": {"spin": "singlet", "reacting_bonds": ["H–Cl 1.28 Å, order 0.99"], "dipole_D": 1.26, "symmetry_number": 1}, "InCl3": {"spin": "singlet", "reacting_bonds": ["In–Cl 2.28 Å, order 1.06"], "charges_e": ["In +0.67"], "dipole_D": 0.01, "symmetry_number": 6}, "CH4": {"spin": "singlet", "reacting_bonds": ["H–C 1.10 Å, order 1.00"], "dipole_D": 0.0, "symmetry_number": 12}}, "reaction_enthalpy_at_298_K_kJ_mol": {"ωB97M-V": -101.2, "PW6B95-D3(BJ)": -105.5, "PBE0-D3(BJ)": -100.9, "r²SCAN-D4": -105.1, "CCSD(T)": -100.1, "range": "5.4 kJ/mol, 5% of their mean size", "signs": "agree"}, "of_which_zero_point_kJ_mol": 8.7, "reaction_entropy_at_298_K_J_mol_K": -22.8, "ωB97M-V_reaction_free_energy_at_1_bar_kJ_mol": {"100 °C": -92.9, "200 °C": -90.7, "300 °C": -88.4, "400 °C": -85.9}, "paths": [{"whole_spin": "singlet", "tries": 192, "path": "The lowest found. A lower one may exist.", "stages": [{"saddle_between": "the reactants' complex and the products' complex, by descents in DFT", "imaginary_mode_cm-1": "1236i", "enthalpy_over_the_free_reactants_at_298_K_kJ_mol": {"ωB97M-V": 56.3, "PW6B95-D3(BJ)": 55.3, "PBE0-D3(BJ)": 43.1, "r²SCAN-D4": 35.8, "CCSD(T)": 56.3, "range": "20.5 kJ/mol, 42% of their mean size", "signs": "agree"}, "of_which_zero_point_kJ_mol": -1.2, "entropy_at_298_K_J_mol_K": -147.3, "parting": ["In–C 2.25 Å, order 0.71", "H–Cl 1.52 Å, order 0.53"], "forming": ["In–Cl 2.57 Å, order 0.49", "H–C 1.53 Å, order 0.31"], "charge_on_the_first_reactants_atoms_e": 0.03, "structure_Å": "In 0.00 0.00 0.00; C 0.30 -0.92 -2.03; H 1.06 -1.69 -1.81; H -0.39 -1.39 -2.75; H 0.75 -0.07 -2.58; Cl 0.78 -1.25 1.76; Cl 0.09 2.30 0.06; Cl -2.38 -0.76 -0.63; H -1.13 -0.93 -1.49"}], "lowest_complexes_found": [{"what": "the reactants' complex", "enthalpy_over_the_free_reactants_at_298_K_kJ_mol": {"ωB97M-V": -28.7, "PW6B95-D3(BJ)": -25.5, "PBE0-D3(BJ)": -28.5, "r²SCAN-D4": -31.0, "range": "5.5 kJ/mol, 19% of their mean size", "signs": "agree"}, "entropy_at_298_K_J_mol_K": -116.3, "parting": ["In–C 2.11 Å, order 1.09", "H–Cl 1.29 Å, order 0.92"], "forming": ["In–Cl 2.82 Å, order 0.27", "H–C 4.24 Å, order 0.00"], "charge_on_the_first_reactants_atoms_e": -0.15}]}], "rates": {"°C": [100, 200, 300, 400], "log10_rate_constant_cm3_per_molecule_and_s": {"ωB97M-V": [-21.5, -19.9, -18.7, -17.9], "PW6B95-D3(BJ)": [-21.4, -19.8, -18.6, -17.8], "PBE0-D3(BJ)": [-19.7, -18.4, -17.5, -16.9], "r²SCAN-D4": [-18.7, -17.6, -16.9, -16.3], "CCSD(T)": [-21.5, -19.9, -18.7, -17.9], "range": [2.8, 2.3, 1.8, 1.6]}, "ωB97M-V_log10_chance_per_collision": [-12.1, -10.5, -9.4, -8.6], "ωB97M-V_limited_at_300_°C_by": "a saddle", "ωB97M-V_tunnelling_factor_at_the_highest_saddle": [3.0, 1.9, 1.5, 1.4]}, "run_times": ["search over shapes, conformers and spins, with the learned potential OrbMol-v2, 4 runs (2 to 7 atoms): 9 to 19 s each on 4 vCPUs (AMD EPYC, Intel Xeon).", "ωB97X-D3(BJ) relaxations and vibrations, and single points in four functionals, in PySCF, 2 runs (4 to 7 atoms): 74 s each on 8 vCPUs (AMD EPYC).", "ωB97X-D3(BJ) relaxations and vibrations, and single points in four functionals, in PySCF, 2 runs (2 to 5 atoms): 8 to 15 s each on 4 vCPUs (AMD EPYC).", "search for a reaction's path, with the learned potential OrbMol-v2, 2 runs (9 atoms): 165 to 214 s each on 16 vCPUs (AMD EPYC).", "ωB97X-D3(BJ) saddle search and vibrations, and single points in four functionals, in PySCF (9 atoms): 809 s on 8 vCPUs (Intel Xeon).", "ωB97X-D3(BJ) relaxation of a complex, its vibrations, and single points in four functionals, in PySCF (9 atoms): 383 s on 8 vCPUs (AMD EPYC).", "CCSD(T) in a triple-zeta basis, and MP2 in that and a quadruple-zeta one, in PySCF, 3 runs (4 to 9 atoms): 120 to 726 s each on 8 vCPUs (AMD EPYC).", "CCSD(T) in a triple-zeta basis, and MP2 in that and a quadruple-zeta one, in PySCF, 2 runs (2 to 5 atoms): 4 to 7 s each on 4 vCPUs (AMD EPYC)."]}